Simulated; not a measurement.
{"material": "P4/mmm NbRu(101) on P6₃/mmc MoTe₂(0001)", "family": "metals on semiconductors and insulators", "design": {"substrate": "MoTe2", "film": "NbRu", "fit": 1}, "method": "One abrupt interface between two stoichiometric slabs in vacuum, at 0 K, with the film strained to the substrate. Indices are on the axes of each space group's standard setting. Each crystal was relaxed beforehand in r²SCAN+rVV10 in VASP. The learned potential PET-MAD ranked its faces and endings, and with D3 chose the arrangement, and but for magnetic metals and some other magnets set the film's thinning and inner displacements and each slab's far face, which DFT holds as they are. r²SCAN+rVV10 in our DFT code (PAW, 480 eV, dipole correction) relaxed up to 6 Å on each side of the interface, and the same atoms of each slab alone, for up to three pairs of endings. The values are those of the pair with the highest work of separation less the cost of its two cuts, which is the potential's less what the bare slabs gain in DFT. Band edges are those of the unstrained bulk crystals in HSE06, plus any spin–orbit shift from r²SCAN in VASP, lined up by the atoms' potentials in each slab's middle, and followed to the interface along any field there.", "check_against_measurements": {"summary": "The barriers were compared with published measurements on 249 pairs, whatever face was measured and with a pair's two barriers related by its measured gap, and were 0.45 eV off for electrons and 0.53 for holes (root mean square), with the largest misses on wide gaps. Their differences between two substrates under one metal beat predicting none, though for electrons only narrowly without the gaps of over 5 eV, but those between two metals on one substrate didn't: they were 0.44 eV off against 0.38, though 70% of those measured at 0.2 eV or more had the right sign. The works were compared with those of 62 pairs, mostly from liquid drops on ceramics or glass and then raised by 28% (the median by which the solid metals' calculated surface energies exceed their liquids' measured surface tensions), and were 0.76 J/m² too high on average, most of all on nitrides, SiC and diamond, and their differences were worse than predicting none (1.04 against 0.54 J/m²). The dipole is unchecked. Where two metals' barriers were calculated to differ by 0.65 eV or more, the measured difference was typically a third of that, so a ranking of metals is the calculation's, and may not hold in real contacts. The 25 electron barriers that were calculated at 0.6 eV or less, with 1.5 eV or more for holes, were 0.5 eV too low on average. About a fifth of the library was added after this comparison: most of its magnets, ordered alloys and semimetals, every crystal of over 24 atoms, and those with Pr, Nd or a noble gas. Eleven electron barriers with those metals, seven of them Cr's, were then 0.77 eV off, or 0.43 without Cr on BN, which was 2.2 eV too low. Three more were stopped unfinished.", "properties": {"electron barrier": {"bar": "missed, with an error in a change of substrate of 0.63 eV, against a bar of 0.40 and 1.31 for predicting no change", "least_change_taken_as_resolved": "0.65 eV"}, "hole barrier": {"bar": "missed, with an error in a change of substrate of 0.80 eV, against a bar of 0.40 and 1.71 for predicting no change", "least_change_taken_as_resolved": "0.8 eV"}}, "failed": {"a barrier's change between two metals on one substrate": "an error of 0.44 eV, against a bar of 0.40 and 0.38 for predicting no change", "work of separation": "an error in a change of 1.04 J/m², against a bar of 0.45 and 0.54 for predicting no change"}}, "known_limit": "Against measurements of liquid metals on crystals with a gap, this method's works of separation did worse than predicting no change. They are those of ideal, clean faces, and can be many times the measured ones, above all on diamond, SiC and nitrides.", "warnings": ["Nothing tests how far the two crystals would react in time, or whether this interface could be grown. Other faces, endings or oxygen contents can give very different values."], "substrate": {"formula": "MoTe2", "space_group": "P6_3/mmc", "lattice_lengths_A": [3.546, 3.546, 14.239], "face": "(0001)", "cells_in_the_ending": 1, "outer_planes_before_relaxing": "Te, Mo at 1.8 Å", "on_the_relaxed_bare_face": "each element's outermost atom lies at a depth of 0.0 Å for Te and 1.8 Å for Mo", "hse06_gap_eV": 1.21, "r2scan_rvv10_gap_without_spin_orbit_coupling_eV": 0.9, "spin_orbit_coupling_included": true, "bare_ionisation_energy_eV": 5.14, "bare_electron_affinity_eV": 3.93}, "film": {"formula": "NbRu", "space_group": "P4/mmm", "lattice_lengths_A": [3.039, 3.039, 3.399], "face": "(101)", "cells_in_the_ending": 1, "outer_planes_before_relaxing": "NbRu, NbRu at 2.3 Å", "on_the_relaxed_bare_face": "each element's outermost atom lies at a depth of 0.0 Å for Nb and 0.3 Å for Ru", "note": "The lattice lengths are the unstrained crystal's, and the bare levels the strained film's.", "bare_work_function_eV": 4.56}, "fit": "4 cells of NbRu(101) on 5 of MoTe₂(0001), with [010] along [1-100], in 54.4 Å² and 108 atoms; the film is strained by +1.1% and −2.8% in the plane and +1.3% along its normal", "values": {"electron_barrier_eV": 0.37, "hole_barrier_eV": 0.83, "work_of_separation_J_per_m2": 1.35, "shortest_distance_across_A": 2.61, "interface_dipole_eV": 0.26}, "standard_errors": {}, "definitions": {"electron_barrier_eV": "The substrate's conduction edge less the Fermi level.", "hole_barrier_eV": "The Fermi level less the substrate's valence edge.", "work_of_separation_J_per_m2": "The energy to part the interface into two relaxed slabs, with the film still strained.", "shortest_distance_across_A": "The shortest distance between an atom of the substrate and one of the film.", "interface_dipole_eV": "How far joining raises the film's levels against the substrate's, from where a common vacuum level puts them."}, "search": ["the learned potential PET-MAD, with D3's dispersion, relaxed 32 placings, and has a work of separation of 1.72 J/m² for this one", "MoTe₂ ends, before relaxing and in one cell of its face, in Te, Mo at 1.8 Å", "NbRu ends, before relaxing and in one cell of its face, in NbRu, NbRu at 2.3 Å"], "other_endings": [], "bonding": "shortest distance across 2.61 Å (Ru–Te, the film's atom first); contacts within 1.17 times their covalent radii and 0.7 Å of both atoms' shortest: Ru–Te 5.5 per nm² at 2.61–2.74 Å, Nb–Te 12.9 per nm² at 2.83–3.42 Å", "structure": {"cell_A": [[0.0, 6.142, 0.0], [-8.865, -3.071, 0.0], [0.0, 0.0, 51.84]], "symbols": "Te Mo Te Te Mo Te Te Mo Te Te Mo Te Te Mo Te Te Mo Te Te Mo Te Te Mo Te Te Mo Te Te Mo Te Te Mo Te Te Mo Te Te Mo Te Te Mo Te Te Mo Te Te Mo Te Te Mo Te Te Mo Te Te Mo Te Te Mo Te Nb Ru Nb Ru Nb Ru Nb Ru Nb Ru Nb Ru Nb Ru Nb Ru Nb Ru Nb Ru Nb Ru Nb Ru Nb Ru Nb Ru Nb Ru Nb Ru Nb Ru Nb Ru Nb Ru Nb Ru Nb Ru Nb Ru Nb Ru Nb Ru", "substrate_atoms": 60, "positions_from_the_learned_potential_A": [[-5.32, 1.02, 6.52], [-7.1, 2.05, 8.31], [-5.32, 1.02, 10.1], [-7.09, 2.05, 13.58], [-5.32, 1.02, 15.38], [-7.09, 2.05, 17.17], [-5.32, 1.02, 20.7], [-7.09, 2.05, 22.49], [-5.32, 1.02, 24.29], [-7.04, 2.08, 27.82], [-5.23, 0.96, 29.55], [-7.08, 2.05, 31.27], [-1.78, 1.02, 6.52], [-3.55, 2.05, 8.31], [-1.78, 1.02, 10.1], [-3.55, 2.05, 13.58], [-1.77, 1.02, 15.38], [-3.55, 2.05, 17.17], [-1.77, 1.02, 20.7], [-3.55, 2.05, 22.49], [-1.77, 1.02, 24.29], [-3.54, 2.03, 27.73], [-1.79, 1.2, 29.6], [-3.63, 2.1, 31.46], [-3.55, 4.09, 6.52], [-5.33, -1.02, 8.31], [-3.55, 4.09, 10.1], [-5.32, -1.02, 13.58], [-3.55, 4.09, 15.38], [-5.32, -1.02, 17.17], [-3.55, 4.09, 20.7], [-5.32, -1.02, 22.49], [-3.55, 4.09, 24.29], [-5.37, -1.02, 27.73], [-3.72, 4.01, 29.54], [-5.27, -0.97, 31.47], [-7.1, -2.05, 6.52], [-0.01, 2.05, 8.31], [-7.1, -2.05, 10.1], [0.0, 2.05, 13.58], [-7.09, -2.05, 15.38], [0.0, 2.05, 17.17], [-7.09, -2.05, 20.7], [0.0, 2.05, 22.49], [-7.09, -2.05, 24.29], [-0.01, 2.03, 27.72], [-7.11, -1.93, 29.59], [-8.86, -0.97, 31.44], [-0.0, 4.09, 6.52], [-1.78, 5.12, 8.31], [-0.01, 4.09, 10.1], [-1.77, 5.12, 13.58], [0.0, 4.09, 15.38], [-1.77, 5.12, 17.17], [0.0, 4.09, 20.7], [-1.77, 5.12, 22.49], [0.0, 4.09, 24.29], [-1.81, 5.14, 27.88], [-8.8, 0.91, 29.54], [-1.8, 5.09, 31.18], [-3.74, 0.93, 45.32], [-5.94, -0.6, 45.08], [-5.95, 0.93, 42.98], [-3.73, -0.6, 43.07], [-3.78, 0.93, 40.72], [-6.0, -0.6, 40.72], [-6.07, 0.93, 38.35], [-3.82, -0.6, 38.57], [-4.33, 0.88, 36.19], [-6.63, -0.67, 35.97], [-6.59, 0.95, 33.84], [-4.38, -0.65, 34.02], [-8.17, -2.14, 45.32], [-1.51, 5.54, 45.08], [-1.52, 0.93, 42.98], [-8.16, 2.47, 43.07], [-8.22, -2.14, 40.72], [-1.57, 5.54, 40.72], [-1.65, 0.93, 38.35], [-8.24, 2.47, 38.57], [-8.79, -2.19, 36.21], [-2.2, -0.64, 35.96], [-2.13, 0.89, 33.69], [-8.82, 2.45, 34.1], [-3.74, 4.0, 45.32], [-5.94, 2.47, 45.08], [-5.95, 4.0, 42.98], [-3.73, 2.47, 43.07], [-3.78, 4.0, 40.72], [-6.0, 2.47, 40.72], [-6.07, 4.02, 38.35], [-3.82, 2.46, 38.56], [-4.35, 3.95, 36.19], [-6.58, 2.43, 36.0], [-6.63, -2.18, 33.73], [-4.41, 2.42, 34.02], [-8.17, 0.93, 45.32], [-1.51, 2.47, 45.08], [-1.52, 4.0, 42.98], [-8.16, -0.6, 43.07], [-8.22, 0.93, 40.72], [-1.57, 2.47, 40.72], [-1.66, 4.0, 38.35], [-8.25, -0.61, 38.57], [-8.78, 0.9, 36.23], [-2.16, 2.4, 35.95], [-2.16, 4.03, 33.81], [-8.82, -0.61, 34.01]], "relaxed_positions_A": [[-5.32, 1.02, 6.52], [-7.1, 2.05, 8.31], [-5.32, 1.02, 10.1], [-7.09, 2.05, 13.58], [-5.32, 1.02, 15.38], [-7.09, 2.05, 17.17], [-5.32, 1.02, 20.7], [-7.09, 2.05, 22.49], [-5.32, 1.02, 24.29], [-7.06, 2.06, 27.83], [-5.21, 0.97, 29.55], [-7.08, 1.98, 31.29], [-1.78, 1.02, 6.52], [-3.55, 2.05, 8.31], [-1.78, 1.02, 10.1], [-3.55, 2.05, 13.58], [-1.77, 1.02, 15.38], [-3.55, 2.05, 17.17], [-1.77, 1.02, 20.7], [-3.55, 2.05, 22.49], [-1.77, 1.02, 24.29], [-3.52, 2.03, 27.74], [-1.79, 1.11, 29.62], [-3.62, 2.09, 31.45], [-3.55, 4.09, 6.52], [-5.33, -1.02, 8.31], [-3.55, 4.09, 10.1], [-5.32, -1.02, 13.58], [-3.55, 4.09, 15.38], [-5.32, -1.02, 17.17], [-3.55, 4.09, 20.7], [-5.32, -1.02, 22.49], [-3.55, 4.09, 24.29], [-5.34, -1.04, 27.73], [-3.65, 4.04, 29.54], [-5.24, -0.98, 31.45], [-7.1, -2.05, 6.52], [-0.01, 2.05, 8.31], [-7.1, -2.05, 10.1], [0.0, 2.05, 13.58], [-7.09, -2.05, 15.38], [0.0, 2.05, 17.17], [-7.09, -2.05, 20.7], [0.0, 2.05, 22.49], [-7.09, -2.05, 24.29], [0.0, 1.98, 27.76], [-7.07, -1.96, 29.61], [-8.85, -0.99, 31.43], [-0.0, 4.09, 6.52], [-1.78, 5.12, 8.31], [-0.01, 4.09, 10.1], [-1.77, 5.12, 13.58], [0.0, 4.09, 15.38], [-1.77, 5.12, 17.17], [0.0, 4.09, 20.7], [-1.77, 5.12, 22.49], [0.0, 4.09, 24.29], [-1.79, 5.13, 27.84], [-8.86, 0.92, 29.54], [-1.78, 5.05, 31.28], [-3.71, 0.92, 45.38], [-5.92, -0.61, 45.14], [-5.93, 0.92, 43.03], [-3.7, -0.61, 43.12], [-3.76, 0.92, 40.77], [-5.98, -0.61, 40.77], [-6.09, 0.92, 38.36], [-3.82, -0.61, 38.66], [-4.36, 0.94, 36.3], [-6.63, -0.63, 36.01], [-6.63, 0.96, 33.89], [-4.4, -0.57, 34.03], [-8.14, -2.15, 45.38], [-1.49, 5.53, 45.14], [-1.49, 0.92, 43.03], [-8.14, 2.46, 43.12], [-8.19, -2.15, 40.77], [-1.54, 5.53, 40.77], [-1.66, 0.93, 38.37], [-8.24, 2.46, 38.66], [-8.79, -2.15, 36.32], [-2.22, -0.6, 36.03], [-2.15, 0.9, 33.82], [-8.82, 2.49, 34.14], [-3.71, 3.99, 45.38], [-5.92, 2.46, 45.14], [-5.93, 3.99, 43.03], [-3.7, 2.46, 43.12], [-3.76, 3.99, 40.77], [-5.98, 2.46, 40.77], [-6.08, 4.0, 38.36], [-3.82, 2.46, 38.67], [-4.36, 4.01, 36.29], [-6.59, 2.47, 36.03], [-6.61, -2.17, 33.81], [-4.41, 2.48, 34.03], [-8.14, 0.92, 45.38], [-1.49, 2.46, 45.14], [-1.49, 3.99, 43.03], [-8.14, -0.61, 43.12], [-8.19, 0.92, 40.77], [-1.54, 2.46, 40.77], [-1.65, 4.0, 38.35], [-8.25, -0.62, 38.67], [-8.78, 0.92, 36.33], [-2.18, 2.45, 36.02], [-2.14, 4.05, 33.9], [-8.85, -0.63, 34.01]], "largest_force_eV_per_A": 0.048}, "run_times": ["structure search with the learned potential PET-MAD and D3 (108 atoms): 108 s on 16 vCPUs (Intel Xeon).", "r²SCAN+rVV10 potentials and edges of a bulk crystal in our DFT code (6 atoms): 4 s on 16 vCPUs (AMD EPYC).", "HSE06 band edges of a bulk crystal in our DFT code (6 atoms): 31 s on 16 vCPUs (Intel Xeon).", "r²SCAN+rVV10 relaxation of a slab in our DFT code, 3 runs (48 to 108 atoms): 37 to 554 s each on 16 vCPUs (Intel Xeon).", "r²SCAN+rVV10 single point of a slab in our DFT code, 3 runs (48 to 108 atoms): 46 to 440 s each on 16 vCPUs (AMD EPYC, Intel Xeon)."]}